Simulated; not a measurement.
{"reaction": "CoCl2 + CH3CH2I → Co(C2H5)Cl2I", "what": "Oxidative addition in the gas: the metal inserts into the C–I bond of CH3CH2I.", "about": "One reaction of two uncharged molecules in the gas. The first is a precursor for atomic layer or chemical vapour deposition, a fragment of one or the product of its earlier exchanges, and the other a co-reactant, etchant, by-product or radical that it may meet. Such reactions run where doses overlap, and are only analogues of those on a surface. The reaction was listed by rule, so the same pair may react faster in another way, and its molecules may never have been made. Each is taken as a monomer, though some, such as BH3 and many of Al's, dimerise. Formulas show which atoms are joined, and no multiple bonds.", "method": {"program": "PySCF 2.15.1, in Gaussian basis sets with density fitting. Elements beyond Kr have scalar-relativistic core potentials, and lighter ones no relativity.", "search": "The learned potential OrbMol-v2 searched each molecule's shapes, conformers and spins. It sought the path from random guesses with the bonds half made, and by drawing the free molecules together, and followed each saddle down on both sides. Isomers of one complex are taken to interconvert freely.", "structures": "The lowest few forms of each molecule and the lowest path's saddles were relaxed in ωB97X-D3(BJ), in def2-TZVP with def2-SVP on C and H. So were that path's intermediates, and the reactants' complex and the deepest one where the potential binds them by over 34 kJ/mol, in one whole spin. That functional also gave the harmonic vibrations (by finite differences), the dipoles, the Mayer bond orders and the Hirshfeld charges, whose free atoms are spherical, spin-restricted Hartree–Fock ones.", "energies": "Single points on those structures in def2-TZVPD, with no counterpoise correction. ωB97M-V is the main method, and each molecule has the spin that is lowest in it. Open shells are unrestricted, and so is a singlet saddle, pair's complex or molecule with a partly filled d shell, where ωB97X-D3(BJ) finds that lower. Those states were tested for stability only in that functional, from which the others start. The d⁰ molecules of Cr, Ru and Os were tested too, unless a doubt says otherwise, but are taken as open shells only where all four functionals prefer that by 8 kJ/mol or more, since exact exchange favours it. Other singlet molecules are restricted and untested. r²SCAN has no exact exchange, and usually puts barriers too low. Spin–orbit coupling is left out, but for the levels of free O, OH and halogen atoms, which are from separate first-order PBE0 runs in our DFT code.", "thermal_terms": "Ideal gases at 1 bar, of rigid rotors with unscaled harmonic vibrations, each in one conformer. The entropy of modes under about 100 cm⁻¹ is damped by Grimme's formula. All the methods share these terms.", "rates": "Transition-state theory from the free reactants over each saddle, with Eckart's tunnelling. That is in series with their meeting, as hard spheres 5 Å across, and with the products' parting, by detailed balance with such a meeting (or for a single product, with its falling apart at kT/h). They're forward rates, in the limit of high pressure, with any complex in a steady state. An error of 10 kJ/mol changes one eightfold at 300 °C. The shared entropies' error can be tenfold too, and isn't in the spread."}, "known_errors": ["Against measurements on small molecules, ωB97M-V missed three of our five marks. Its reaction enthalpies are off by 7 kJ/mol on average (8%) in 27 cases with no transition metal, which passed, and by 20 (24%) in 14 with one, which missed. Its 16 rates of abstraction are off threefold on average, which passed. Its 12 other rates are off twentyfold, and their changes between like cases by 106%, which missed. The worst are its only two of transition metals: Ti(NMe2)4 with NH3 is ten million times too slow, for no known reason, and Fe(CO)4 with H2, which changes spin, 20,000 times too fast. Its 20 activation energies are off by 7 kJ/mol (42%), which missed. In that order CCSD(T), which lacks that Ti case, is off by 6%, 16%, elevenfold, eightfold and 21%. Four more cases have no calculated rate. Nearly all the rates are of silanes and germanes, and none is of Mo, W, Ru, Rh or Ir, nor of an exchange between centres, a silylation, an addition to an oxo or a transfer of O.", "In 47 random cases with a rate, most of them small, a separate search from other random starts gave one over ten times higher in 1 (2%), by 300,000 times, and over ten times lower in 2.", "DFT refines only the potential's lowest saddle for a stage, unless that fails. "], "molecules": {"CoCl2": {"spin": "quartet", "charges_e": ["Co +0.44"], "dipole_D": 0.0, "symmetry_number": 2}, "CH3CH2I": {"spin": "singlet", "reacting_bonds": ["C–I 2.13 Å, order 1.03"], "charges_e": ["C -0.08"], "dipole_D": 1.91, "symmetry_number": 1}, "Co(C2H5)Cl2I": {"spin": "doublet", "other_spins_over_it_kJ_mol": {"quartet": {"ωB97M-V": 3.0, "PW6B95-D3(BJ)": -12.0, "PBE0-D3(BJ)": -19.2, "r²SCAN-D4": -47.5}}, "reacting_bonds": ["Co–C 2.03 Å, order 0.70", "Co–I 2.60 Å, order 0.60"], "charges_e": ["Co +0.22"], "dipole_D": 3.47, "symmetry_number": 1}}, "the_parted_bond_in_the_product": "C–I 3.82 Å, order 0.00", "reaction_enthalpy_at_298_K_kJ_mol": {"ωB97M-V": 95.0, "PW6B95-D3(BJ)": 72.2, "PBE0-D3(BJ)": 70.9, "r²SCAN-D4": 20.7, "range": "74.3 kJ/mol, 115% of their mean size", "signs": "agree"}, "of_which_zero_point_kJ_mol": -3.5, "reaction_entropy_at_298_K_J_mol_K": -134.3, "ωB97M-V_reaction_free_energy_at_1_bar_kJ_mol": {"100 °C": 145.7, "200 °C": 159.6, "300 °C": 173.4, "400 °C": 187.0}, "paths": [{"whole_spin": "doublet", "tries": 192, "path": "The lowest found. A lower one may exist.", "stages": [{"saddle_between": "the reactants' complex and the product, by descents in DFT", "imaginary_mode_cm-1": "155i", "enthalpy_over_the_free_reactants_at_298_K_kJ_mol": {"ωB97M-V": 161.8, "PW6B95-D3(BJ)": 140.0, "PBE0-D3(BJ)": 142.3, "r²SCAN-D4": 68.8, "range": "93.0 kJ/mol, 73% of their mean size", "signs": "agree"}, "of_which_zero_point_kJ_mol": -0.8, "entropy_at_298_K_J_mol_K": -163.9, "parting": ["C–I 2.71 Å, order 0.33"], "forming": ["Co–C 1.97 Å, order 0.72", "Co–I 2.43 Å, order 0.92"], "other_bonds_between_the_two": ["Co–H 1.90 Å, order 0.18"], "charge_on_the_first_reactants_atoms_e": -0.29, "spin_on_them": 1.04, "structure_Å": "Co 0.00 0.00 0.00; Cl -1.48 0.90 1.25; Cl 1.91 -0.75 -0.56; C -1.76 1.44 -2.12; H -2.38 1.67 -1.24; H -1.53 2.38 -2.65; H -2.33 0.79 -2.80; C -0.45 0.82 -1.73; H 0.15 0.39 -2.55; H 0.19 1.52 -1.13; I -1.33 -1.67 -1.16"}]}, {"whole_spin": "quartet", "tries": 192, "path": "The lowest found. A lower one may exist.", "stages": [{"saddle_between": "the reactants' complex and the product, by descents in DFT", "imaginary_mode_cm-1": "118i", "enthalpy_over_the_free_reactants_at_298_K_kJ_mol": {"ωB97M-V": 95.8, "PW6B95-D3(BJ)": 64.9, "PBE0-D3(BJ)": 57.9, "r²SCAN-D4": -9.9, "range": "105.7 kJ/mol, 185% of their mean size", "signs": "differ"}, "of_which_zero_point_kJ_mol": -2.4, "entropy_at_298_K_J_mol_K": -145.5, "parting": ["C–I 2.94 Å, order 0.23"], "forming": ["Co–C 2.11 Å, order 0.61", "Co–I 2.45 Å, order 1.02"], "charge_on_the_first_reactants_atoms_e": -0.26, "spin_on_them": 3.02, "structure_Å": "Co 0.00 0.00 0.00; Cl -0.96 1.22 1.47; Cl 2.13 -0.25 0.07; C -1.63 1.71 -2.02; H -2.16 1.96 -1.09; H -1.46 2.66 -2.56; H -2.26 1.07 -2.64; C -0.29 1.13 -1.76; H 0.23 0.62 -2.58; H 0.39 1.76 -1.16; I -1.28 -1.61 -1.32"}], "lowest_complexes_found": [{"what": "the reactants' complex", "enthalpy_over_the_free_reactants_at_298_K_kJ_mol": {"ωB97M-V": -62.4, "PW6B95-D3(BJ)": -67.0, "PBE0-D3(BJ)": -69.6, "r²SCAN-D4": -68.6, "range": "7.2 kJ/mol, 11% of their mean size", "signs": "agree"}, "entropy_at_298_K_J_mol_K": -131.9, "parting": ["C–I 2.14 Å, order 1.00"], "forming": ["Co–C 3.69 Å, order 0.00", "Co–I 2.67 Å, order 0.52"], "charge_on_the_first_reactants_atoms_e": -0.28, "spin_on_them": 2.91}]}], "rates": {"whole_spin": "quartet", "°C": [100, 200, 300, 400], "log10_rate_constant_cm3_per_molecule_and_s": {"ωB97M-V": [-27.5, -24.6, -22.6, -21.2], "PW6B95-D3(BJ)": [-23.7, -21.5, -20.0, -19.0], "PBE0-D3(BJ)": [-23.4, -21.2, -19.7, -18.7], "r²SCAN-D4": [-16.4, -15.6, -15.1, -14.6], "range": [11.1, 9.0, 7.5, 6.6]}, "ωB97M-V_log10_chance_per_collision": [-18.0, -15.0, -13.1, -11.7], "ωB97M-V_limited_at_300_°C_by": "a saddle", "ωB97M-V_tunnelling_factor_at_the_highest_saddle": [1.0, 1.0, 1.0, 1.0]}, "doubts": ["A single product has to lose its energy in collisions, so at a reactor's low pressure the rate can be far lower, or the product may fall apart in another way.", "Only side-on paths were sought, and none by attack on the carbon's back or by radicals.", "Some of these results are doubtful; see the notes after them."], "notes_on_the_results": {"doubts": ["Co(C2H5)Cl2I mixes spins (⟨S²⟩ is 2.06 in ωB97M-V, for 0.75), so one determinant describes it poorly, and nothing was projected out.", "Co(C2H5)Cl2I is lower as a quartet in PW6B95-D3(BJ) (12 kJ/mol) and PBE0-D3(BJ) (19 kJ/mol) and r²SCAN-D4 (48 kJ/mol), but every method's values are for the doublet.", "The rate is the quartet path's, which the products in their lowest spins can reach only by a change of spin. That crossing wasn't calculated, and can make it far slower, unless they can first form in that spin at little cost."]}, "run_times": ["search over shapes, conformers and spins, with the learned potential OrbMol-v2, 3 runs (3 to 11 atoms): 10 to 48 s each on 4 vCPUs (AMD EPYC, Intel Xeon).", "ωB97X-D3(BJ) relaxations and vibrations, and single points in four functionals, in PySCF, 2 runs (3 to 11 atoms): 1,022 to 4,523 s each on 16 vCPUs (AMD EPYC).", "ωB97X-D3(BJ) relaxations and vibrations, and single points in four functionals, in PySCF (8 atoms): 100 s on 4 vCPUs (AMD EPYC).", "search for a reaction's path, with the learned potential OrbMol-v2, 4 runs (11 atoms): 253 to 531 s each on 16 vCPUs (AMD EPYC).", "ωB97X-D3(BJ) saddle search and vibrations, and single points in four functionals, in PySCF, 2 runs (11 atoms): 3,629 to 4,419 s each on 8 vCPUs (AMD EPYC).", "ωB97X-D3(BJ) relaxation of a complex, its vibrations, and single points in four functionals, in PySCF (11 atoms): 2,974 s on 8 vCPUs (AMD EPYC)."]}